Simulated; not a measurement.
{"series": "Ordered monolayers: R = 1H,1H,2H,2H-perfluorodecyl; bare rutile GeO₂(110); 2.24 molecules per nm²", "what_changes": "the head", "about": "These values are gathered from the members' own records, and the series may have further members that aren't given here. A pair of members is compared in the methods that have both. The methods disagree on it if two put it in opposite orders, each by more than any stated margin, and it's otherwise too close to tell if one is within that margin. Signs are counted likewise. A percentage is null where the mean size is within the margin. Agreement between methods doesn't show that they're right.", "quantities": [{"quantity": "the energy of the equation, per molecule, in eV", "methods_and_checks": ["Plane-wave PAW DFT in VASP 6.6.1, at 0 K with no vibrations. rev-vdW-DF2 relaxed the structures, and r²SCAN+rVV10, optB88-vdW and BEEF-vdW are single points on those. These calculations missed our marks against measured monolayers, as their changes of work function are off by 69 to 87%, mostly too negative, and their energies are unchecked. A second, harder search of 55 random layers found a packing over 0.1 eV lower for 3 of them, by up to 0.3 eV (16%). It moved their changes of work function, which depend strongly on the packing, by about 0.14 eV (12%) on average, and by up to 1.6 eV."], "members": [{"member": "R–COOH → RCOO* + H*", "rev-vdW-DF2": -2.76, "r²SCAN+rVV10": -3.27, "optB88-vdW": -3.24, "BEEF-vdW": -2.47}, {"member": "R–NH₂ → RNH₂*", "rev-vdW-DF2": -2.49, "r²SCAN+rVV10": -2.85, "optB88-vdW": -3.01, "BEEF-vdW": -2.25}, {"member": "R–OH → RO* + H*", "rev-vdW-DF2": -2.12, "r²SCAN+rVV10": -2.45, "optB88-vdW": -2.56, "BEEF-vdW": -1.82}, {"member": "R–PO(OH)₂ → RPO₃H* + H*", "note": "Protons moved as it relaxed. In each cell the molecules have given 3 to the face, where by the equation they give 2. The values are of the relaxed structure.", "rev-vdW-DF2": -3.66, "r²SCAN+rVV10": -4.27, "optB88-vdW": -4.16, "BEEF-vdW": -3.1}, {"member": "R–SH → RS* + H*", "rev-vdW-DF2": -2.16, "r²SCAN+rVV10": -2.47, "optB88-vdW": -2.62, "BEEF-vdW": -1.92}, {"member": "R–SO₃H → RSO₃* + H*", "rev-vdW-DF2": -3.0, "r²SCAN+rVV10": -3.58, "optB88-vdW": -3.55, "BEEF-vdW": -2.59}], "agreement": {"margin": 0.1, "all methods": {"on_each_member's_sign": {"agree": 6, "disagree": 0}, "on_each_pair's_order": {"agree": 14, "disagree": 0, "too_close_to_tell": 1}}, "r²SCAN+rVV10 against rev-vdW-DF2": {"on_each_member's_sign": {"agree": 6, "disagree": 0}, "on_each_pair's_order": {"agree": 14, "disagree": 0, "too_close_to_tell": 1}, "mean_difference": -0.45, "mean_absolute_difference_as_percent_of_the_mean_size": 16.7, "mean_absolute_difference_in_changes_between_members_as_percent_of_their_mean_size": 22.9}, "optB88-vdW against rev-vdW-DF2": {"on_each_member's_sign": {"agree": 6, "disagree": 0}, "on_each_pair's_order": {"agree": 14, "disagree": 0, "too_close_to_tell": 1}, "mean_difference": -0.492, "mean_absolute_difference_as_percent_of_the_mean_size": 18.2, "mean_absolute_difference_in_changes_between_members_as_percent_of_their_mean_size": 7.1}, "BEEF-vdW against rev-vdW-DF2": {"on_each_member's_sign": {"agree": 6, "disagree": 0}, "on_each_pair's_order": {"agree": 14, "disagree": 0, "too_close_to_tell": 1}, "mean_difference": 0.34, "mean_absolute_difference_as_percent_of_the_mean_size": 12.6, "mean_absolute_difference_in_changes_between_members_as_percent_of_their_mean_size": 20.2}}}, {"quantity": "the change of work function, in eV", "methods_and_checks": ["Plane-wave PAW DFT in VASP 6.6.1, at 0 K with no vibrations. rev-vdW-DF2 relaxed the structures, and r²SCAN+rVV10, optB88-vdW and BEEF-vdW are single points on those. These calculations missed our marks against measured monolayers, as their changes of work function are off by 69 to 87%, mostly too negative, and their energies are unchecked. A second, harder search of 55 random layers found a packing over 0.1 eV lower for 3 of them, by up to 0.3 eV (16%). It moved their changes of work function, which depend strongly on the packing, by about 0.14 eV (12%) on average, and by up to 1.6 eV."], "members": [{"member": "R–COOH → RCOO* + H*", "rev-vdW-DF2": -1.8, "r²SCAN+rVV10": -1.87, "optB88-vdW": -1.8, "BEEF-vdW": -1.74}, {"member": "R–NH₂ → RNH₂*", "rev-vdW-DF2": -1.56, "r²SCAN+rVV10": -1.6, "optB88-vdW": -1.56, "BEEF-vdW": -1.55}, {"member": "R–OH → RO* + H*", "rev-vdW-DF2": -0.68, "r²SCAN+rVV10": -0.7, "optB88-vdW": -0.68, "BEEF-vdW": -0.62}, {"member": "R–PO(OH)₂ → RPO₃H* + H*", "note": "Protons moved as it relaxed. In each cell the molecules have given 3 to the face, where by the equation they give 2. The values are of the relaxed structure.", "rev-vdW-DF2": -0.86, "r²SCAN+rVV10": -0.89, "optB88-vdW": -0.85, "BEEF-vdW": -0.8}, {"member": "R–SH → RS* + H*", "rev-vdW-DF2": -0.8, "r²SCAN+rVV10": -0.8, "optB88-vdW": -0.8, "BEEF-vdW": -0.75}, {"member": "R–SO₃H → RSO₃* + H*", "rev-vdW-DF2": -0.89, "r²SCAN+rVV10": -0.91, "optB88-vdW": -0.88, "BEEF-vdW": -0.84}], "agreement": {"margin": 0.3, "all methods": {"on_each_member's_sign": {"agree": 6, "disagree": 0}, "on_each_pair's_order": {"agree": 8, "disagree": 0, "too_close_to_tell": 7}}, "r²SCAN+rVV10 against rev-vdW-DF2": {"on_each_member's_sign": {"agree": 6, "disagree": 0}, "on_each_pair's_order": {"agree": 8, "disagree": 0, "too_close_to_tell": 7}, "mean_difference": -0.03, "mean_absolute_difference_as_percent_of_the_mean_size": 2.7, "mean_absolute_difference_in_changes_between_members_as_percent_of_their_mean_size": 5.3}, "optB88-vdW against rev-vdW-DF2": {"on_each_member's_sign": {"agree": 6, "disagree": 0}, "on_each_pair's_order": {"agree": 8, "disagree": 0, "too_close_to_tell": 7}, "mean_difference": 0.00333, "mean_absolute_difference_as_percent_of_the_mean_size": 0.3, "mean_absolute_difference_in_changes_between_members_as_percent_of_their_mean_size": 1.0}, "BEEF-vdW against rev-vdW-DF2": {"on_each_member's_sign": {"agree": 6, "disagree": 0}, "on_each_pair's_order": {"agree": 8, "disagree": 0, "too_close_to_tell": 7}, "mean_difference": 0.0483, "mean_absolute_difference_as_percent_of_the_mean_size": 4.4, "mean_absolute_difference_in_changes_between_members_as_percent_of_their_mean_size": 3.7}}}]}